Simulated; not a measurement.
{"material": "P6/mmm BaAg₅(11-21) on Pbam Pb₃O₄(100)", "family": "metals on semiconductors and insulators", "design": {"substrate": "Pb3O4", "film": "BaAg5", "fit": 1}, "method": "One abrupt interface between two stoichiometric slabs in vacuum, at 0 K, with the film strained to the substrate. Indices are on the axes of each space group's standard setting. Each crystal was relaxed beforehand in r²SCAN+rVV10 in VASP. The learned potential PET-MAD ranked its faces and endings, and with D3 chose the arrangement, and but for magnetic metals and some other magnets set the film's thinning and inner displacements and each slab's far face, which DFT holds as they are. r²SCAN+rVV10 in our DFT code (PAW, 480 eV, dipole correction) relaxed up to 6 Å on each side of the interface, and the same atoms of each slab alone, for up to three pairs of endings. The values are those of the pair with the highest work of separation less the cost of its two cuts, which is the potential's less what the bare slabs gain in DFT. Band edges are those of the unstrained bulk crystals in HSE06, plus any spin–orbit shift from r²SCAN in VASP, lined up by the atoms' potentials in each slab's middle, and followed to the interface along any field there.", "check_against_measurements": {"summary": "The barriers were compared with published measurements on 249 pairs, whatever face was measured and with a pair's two barriers related by its measured gap, and were 0.45 eV off for electrons and 0.53 for holes (root mean square), with the largest misses on wide gaps. Their differences between two substrates under one metal beat predicting none, though for electrons only narrowly without the gaps of over 5 eV, but those between two metals on one substrate didn't: they were 0.44 eV off against 0.38, though 70% of those measured at 0.2 eV or more had the right sign. The works were compared with those of 62 pairs, mostly from liquid drops on ceramics or glass and then raised by 28% (the median by which the solid metals' calculated surface energies exceed their liquids' measured surface tensions), and were 0.76 J/m² too high on average, most of all on nitrides, SiC and diamond, and their differences were worse than predicting none (1.04 against 0.54 J/m²). The dipole is unchecked. Where two metals' barriers were calculated to differ by 0.65 eV or more, the measured difference was typically a third of that, so a ranking of metals is the calculation's, and may not hold in real contacts. The 25 electron barriers that were calculated at 0.6 eV or less, with 1.5 eV or more for holes, were 0.5 eV too low on average. About a fifth of the library was added after this comparison: most of its magnets, ordered alloys and semimetals, every crystal of over 24 atoms, and those with Pr, Nd or a noble gas. Eleven electron barriers with those metals, seven of them Cr's, were then 0.77 eV off, or 0.43 without Cr on BN, which was 2.2 eV too low. Three more were stopped unfinished.", "properties": {"electron barrier": {"bar": "missed, with an error in a change of substrate of 0.63 eV, against a bar of 0.40 and 1.31 for predicting no change", "least_change_taken_as_resolved": "0.65 eV"}, "hole barrier": {"bar": "missed, with an error in a change of substrate of 0.80 eV, against a bar of 0.40 and 1.71 for predicting no change", "least_change_taken_as_resolved": "0.8 eV"}}, "failed": {"a barrier's change between two metals on one substrate": "an error of 0.44 eV, against a bar of 0.40 and 0.38 for predicting no change", "work of separation": "an error in a change of 1.04 J/m², against a bar of 0.45 and 0.54 for predicting no change"}}, "known_limit": "Against measurements of liquid metals on crystals with a gap, this method's works of separation did worse than predicting no change. They are those of ideal, clean faces, and can be many times the measured ones, above all on diamond, SiC and nitrides.", "warnings": ["Nothing tests how far the two crystals would react in time, or whether this interface could be grown. Other faces, endings or oxygen contents can give very different values."], "caution": "Some of these results are doubtful; see the notes after them.", "substrate": {"formula": "Pb3O4", "space_group": "Pbam", "lattice_lengths_A": [6.808, 9.883, 3.439], "face": "(100)", "cells_in_the_ending": 1, "outer_planes_before_relaxing": "O₂, Pb₃ at 1.1 Å, O₂ at 2.2 Å", "on_the_relaxed_bare_face": "each element's outermost atom lies at a depth of 0.0 Å for O and 0.9 Å for Pb", "hse06_gap_eV": 1.74, "r2scan_rvv10_gap_without_spin_orbit_coupling_eV": 1.23, "spin_orbit_coupling_included": true, "bare_ionisation_energy_eV": 6.44, "bare_electron_affinity_eV": 4.7}, "film": {"formula": "BaAg5", "space_group": "P6/mmm", "lattice_lengths_A": [5.825, 5.825, 4.541], "face": "(11-21)", "cells_in_the_ending": 1, "outer_planes_before_relaxing": "BaAg₄, Ag at 1.2 Å, BaAg₄ at 2.5 Å", "on_the_relaxed_bare_face": "each element's outermost atom lies at a depth of 0.0 Å for Ba and 0.1 Å for Ag", "note": "The lattice lengths are the unstrained crystal's, and the bare levels the strained film's.", "bare_work_function_eV": 3.31}, "fit": "2 cells of BaAg₅(11-21) on 3 of Pb₃O₄(100), with [1-100] along [010], in 102.0 Å² and 207 atoms; the film is strained by −2.0% and −4.4% in the plane and +3.7% along its normal", "values": {"electron_barrier_eV": -0.05, "hole_barrier_eV": 1.79, "work_of_separation_J_per_m2": 1.23, "shortest_distance_across_A": 2.23, "interface_dipole_eV": -1.34}, "standard_errors": {"electron_barrier_eV": 0.2, "hole_barrier_eV": 0.2, "interface_dipole_eV": 0.2}, "definitions": {"electron_barrier_eV": "The substrate's conduction edge less the Fermi level.", "hole_barrier_eV": "The Fermi level less the substrate's valence edge.", "work_of_separation_J_per_m2": "The energy to part the interface into two relaxed slabs, with the film still strained.", "shortest_distance_across_A": "The shortest distance between an atom of the substrate and one of the film.", "interface_dipole_eV": "How far joining raises the film's levels against the substrate's, from where a common vacuum level puts them.", "standard_errors": "Rough allowances for tied endings, a field in a slab, charge in r²SCAN's bands or a semimetal's gap on the k-mesh. They aren't statistical, and leave out the method's own error."}, "search": ["the learned potential PET-MAD, with D3's dispersion, relaxed 32 placings of 2 pairs of endings, and has a work of separation of 1.41 J/m² for this one", "Pb₃O₄ ends, before relaxing and in one cell of its face, in O₂, Pb₃ at 1.1 Å, O₂ at 2.2 Å", "BaAg₅ ends, before relaxing and in one cell of its face, in BaAg₄, Ag at 1.2 Å, BaAg₄ at 2.5 Å"], "other_endings": ["in the same DFT with BaAg₅ ending in Ag, BaAg₄ at 1.2 Å, Ag at 2.5 Å, which ranks 0.13 J/m² behind: electron barrier −0.03 eV, hole barrier 1.77 eV, dipole −1.44 eV and work of separation 1.10 J/m², with a bare work function of 3.24 eV for BaAg₅ and Ag–O nearest across (its joined cell's furthest atom, of O, moved 0.80 Å; less sure, for charge in r²SCAN's own bands and a negative barrier)"], "bonding": "shortest distance across 2.23 Å (Ag–O, the film's atom first); contacts within 1.17 times their covalent radii and 0.7 Å of both atoms' shortest: Ag–O 3.9 per nm² at 2.23–2.40 Å, Ba–O 4.9 per nm² at 2.52–2.64 Å, Ag–Pb 2.9 per nm² at 3.22–3.40 Å", "structure": {"cell_A": [[0.0, 9.883, 0.0], [-10.317, 0.0, 0.0], [0.0, 0.0, 50.4]], "symbols": "O O Pb Pb Pb O O O O Pb Pb Pb O O O O Pb Pb Pb O O O O Pb Pb Pb O O O O Pb Pb Pb O O O O Pb Pb Pb O O O O Pb Pb Pb O O O O Pb Pb Pb O O O O Pb Pb Pb O O O O Pb Pb Pb O O O O Pb Pb Pb O O O O Pb Pb Pb O O O O Pb Pb Pb O O O O Pb Pb Pb O O O O Pb Pb Pb O O O O Pb Pb Pb O O O O Pb Pb Pb O O O O Pb Pb Pb O O O O Pb Pb Pb O O O O Pb Pb Pb O O O O Pb Pb Pb O O Ag Ba Ag Ag Ag Ag Ag Ba Ag Ag Ag Ag Ag Ba Ag Ag Ag Ag Ag Ba Ag Ag Ag Ag Ag Ba Ag Ag Ag Ag Ag Ba Ag Ag Ag Ag Ag Ba Ag Ag Ag Ag Ag Ba Ag Ag Ag Ag Ag Ba Ag Ag Ag Ag Ag Ba Ag Ag Ag Ag", "substrate_atoms": 147, "positions_from_the_learned_potential_A": [[-5.15, 1.01, 7.41], [-6.88, 8.01, 7.44], [-5.16, 3.1, 8.46], [-6.88, 0.05, 8.33], [-5.16, 6.94, 8.42], [-6.88, 1.98, 9.46], [-5.16, 8.99, 9.51], [-5.16, 4.05, 10.71], [-6.88, 6.85, 10.79], [-5.16, 1.83, 11.79], [-6.88, 4.95, 11.82], [-5.16, 8.05, 11.82], [-6.88, 3.03, 12.82], [-5.16, 5.83, 12.92], [-5.16, 0.89, 14.11], [-6.88, 7.97, 14.21], [-5.16, 3.09, 15.16], [-6.88, 0.0, 15.22], [-5.16, 6.79, 15.27], [-6.88, 1.91, 16.23], [-5.16, 8.99, 16.32], [-5.16, 4.05, 17.51], [-6.88, 6.85, 17.61], [-5.16, 1.85, 18.57], [-6.88, 4.94, 18.62], [-5.16, 8.04, 18.67], [-6.88, 3.03, 19.63], [-5.16, 5.83, 19.73], [-5.16, 0.89, 20.92], [-6.88, 7.97, 21.01], [-5.16, 3.09, 21.97], [-6.88, 0.0, 22.03], [-5.16, 6.79, 22.08], [-6.88, 1.91, 23.04], [-5.16, 8.99, 23.13], [-5.16, 4.05, 24.32], [-6.88, 6.85, 24.42], [-5.17, 1.78, 24.99], [-6.89, 4.95, 25.4], [-5.16, 8.07, 25.48], [-6.76, 3.03, 26.42], [-5.15, 5.75, 26.58], [-5.17, 0.82, 27.72], [-6.83, 7.89, 27.73], [-5.14, 3.02, 28.08], [-6.88, 9.76, 28.85], [-5.16, 6.75, 28.81], [-6.99, 1.64, 30.22], [-5.16, 8.89, 29.92], [-1.71, 1.01, 7.41], [-3.44, 8.01, 7.44], [-1.72, 3.1, 8.46], [-3.44, 0.05, 8.33], [-1.72, 6.94, 8.42], [-3.44, 1.98, 9.46], [-1.72, 8.99, 9.51], [-1.72, 4.05, 10.71], [-3.44, 6.85, 10.79], [-1.72, 1.83, 11.79], [-3.44, 4.95, 11.82], [-1.72, 8.05, 11.82], [-3.44, 3.03, 12.82], [-1.72, 5.83, 12.92], [-1.72, 0.89, 14.11], [-3.44, 7.97, 14.21], [-1.72, 3.09, 15.16], [-3.44, 0.0, 15.22], [-1.72, 6.79, 15.27], [-3.44, 1.91, 16.23], [-1.72, 8.99, 16.32], [-1.72, 4.05, 17.51], [-3.44, 6.85, 17.61], [-1.72, 1.85, 18.57], [-3.44, 4.94, 18.62], [-1.72, 8.04, 18.67], [-3.44, 3.03, 19.63], [-1.72, 5.83, 19.73], [-1.72, 0.89, 20.92], [-3.44, 7.97, 21.01], [-1.72, 3.09, 21.97], [-3.44, 0.0, 22.03], [-1.72, 6.79, 22.08], [-3.44, 1.91, 23.04], [-1.72, 8.99, 23.13], [-1.72, 4.05, 24.32], [-3.44, 6.85, 24.42], [-1.74, 1.84, 25.46], [-3.44, 4.94, 25.37], [-1.73, 8.07, 25.34], [-3.55, 3.05, 26.45], [-1.71, 5.77, 26.57], [-1.96, 1.01, 27.74], [-3.43, 7.88, 27.81], [-1.69, 2.79, 29.06], [-3.44, 9.79, 28.88], [-2.04, 6.21, 28.76], [-3.46, 1.81, 30.06], [-1.92, 9.0, 30.22], [-8.59, 1.01, 7.41], [-10.32, 8.01, 7.44], [-8.6, 3.1, 8.46], [-10.31, 0.05, 8.33], [-8.6, 6.94, 8.42], [-10.31, 1.98, 9.46], [-8.6, 8.99, 9.51], [-8.6, 4.05, 10.71], [-0.0, 6.85, 10.79], [-8.59, 1.83, 11.79], [-10.32, 4.95, 11.82], [-8.6, 8.05, 11.82], [0.0, 3.03, 12.82], [-8.6, 5.83, 12.92], [-8.6, 0.89, 14.11], [0.0, 7.97, 14.21], [-8.6, 3.09, 15.16], [0.0, 0.0, 15.22], [-8.6, 6.79, 15.27], [0.0, 1.91, 16.23], [-8.6, 8.99, 16.32], [-8.6, 4.05, 17.51], [0.0, 6.85, 17.61], [-8.6, 1.85, 18.57], [0.0, 4.94, 18.62], [-8.6, 8.04, 18.67], [0.0, 3.03, 19.63], [-8.6, 5.83, 19.73], [-8.6, 0.89, 20.92], [0.0, 7.97, 21.01], [-8.6, 3.09, 21.97], [0.0, 0.0, 22.03], [-8.6, 6.79, 22.08], [0.0, 1.91, 23.04], [-8.6, 8.99, 23.13], [-8.6, 4.05, 24.32], [0.0, 6.85, 24.42], [-8.58, 1.84, 25.45], [-10.31, 4.9, 25.44], [-8.59, 8.07, 25.34], [-0.0, 2.98, 26.48], [-8.61, 5.79, 26.6], [-8.34, 1.01, 27.74], [-0.08, 6.99, 28.99], [-8.58, 2.8, 29.1], [-10.29, 9.56, 28.36], [-8.34, 6.37, 28.83], [-10.28, 1.53, 29.78], [-8.48, 8.8, 29.99], [-6.6, 2.83, 42.99], [-9.9, 2.83, 42.36], [-9.73, 9.34, 42.03], [-9.73, 6.21, 42.03], [-2.02, 0.31, 41.9], [-2.02, 5.35, 41.9], [-2.7, 2.83, 40.74], [-6.05, 2.83, 39.52], [-0.83, 4.4, 39.47], [-0.83, 1.26, 39.47], [-8.6, 0.33, 39.45], [-8.6, 5.33, 39.45], [-9.28, 2.83, 38.21], [-2.27, 2.83, 36.95], [-7.44, 4.46, 36.95], [-7.43, 1.2, 36.95], [-10.01, 5.3, 36.95], [-10.01, 0.36, 36.95], [-5.57, 2.82, 35.69], [-8.83, 2.85, 34.48], [-8.95, 9.39, 34.34], [-8.95, 6.19, 34.38], [-1.15, 0.4, 34.46], [-1.17, 5.29, 34.45], [-1.85, 2.85, 33.27], [-0.06, 7.88, 31.44], [-10.25, 4.37, 31.91], [-10.26, 1.38, 32.01], [-7.76, 0.25, 31.97], [-2.53, 0.37, 32.01], [-1.44, 7.77, 42.99], [-4.75, 7.77, 42.36], [-4.57, 4.4, 42.03], [-4.57, 1.27, 42.03], [-7.18, 5.25, 41.9], [-7.18, 0.41, 41.9], [-7.86, 7.77, 40.74], [-0.9, 7.77, 39.52], [-5.99, 9.34, 39.47], [-5.99, 6.2, 39.47], [-3.45, 5.28, 39.45], [-3.45, 0.38, 39.45], [-4.12, 7.77, 38.21], [-7.43, 7.77, 36.95], [-2.28, 9.4, 36.95], [-2.28, 6.14, 36.95], [-4.86, 0.36, 36.95], [-4.86, 5.3, 36.95], [-0.41, 7.78, 35.69], [-3.65, 7.74, 34.49], [-3.77, 4.42, 34.38], [-3.78, 1.19, 34.34], [-6.33, 5.29, 34.45], [-6.33, 0.36, 34.44], [-6.99, 7.74, 33.31], [-5.2, 2.72, 31.6], [-5.09, 9.25, 32.1], [-5.1, 6.19, 31.96], [-2.55, 5.29, 31.94], [-7.75, 5.34, 31.93]], "relaxed_positions_A": [[-5.15, 1.01, 7.41], [-6.88, 8.01, 7.44], [-5.16, 3.1, 8.46], [-6.88, 0.05, 8.33], [-5.16, 6.94, 8.42], [-6.88, 1.98, 9.46], [-5.16, 8.99, 9.51], [-5.16, 4.05, 10.71], [-6.88, 6.85, 10.79], [-5.16, 1.83, 11.79], [-6.88, 4.95, 11.82], [-5.16, 8.05, 11.82], [-6.88, 3.03, 12.82], [-5.16, 5.83, 12.92], [-5.16, 0.89, 14.11], [-6.88, 7.97, 14.21], [-5.16, 3.09, 15.16], [-6.88, 0.0, 15.22], [-5.16, 6.79, 15.27], [-6.88, 1.91, 16.23], [-5.16, 8.99, 16.32], [-5.16, 4.05, 17.51], [-6.88, 6.85, 17.61], [-5.16, 1.85, 18.57], [-6.88, 4.94, 18.62], [-5.16, 8.04, 18.67], [-6.88, 3.03, 19.63], [-5.16, 5.83, 19.73], [-5.16, 0.89, 20.92], [-6.88, 7.97, 21.01], [-5.16, 3.09, 21.97], [-6.88, 0.0, 22.03], [-5.16, 6.79, 22.08], [-6.88, 1.91, 23.04], [-5.16, 8.99, 23.13], [-5.16, 4.05, 24.32], [-6.88, 6.85, 24.42], [-5.17, 1.79, 25.06], [-6.89, 4.93, 25.43], [-5.16, 8.03, 25.54], [-6.75, 2.98, 26.45], [-5.14, 5.77, 26.59], [-5.16, 0.82, 27.73], [-6.79, 7.92, 27.7], [-5.14, 3.01, 28.14], [-6.88, 9.75, 28.84], [-5.17, 6.75, 28.83], [-6.97, 1.61, 30.18], [-5.17, 8.9, 29.93], [-1.71, 1.01, 7.41], [-3.44, 8.01, 7.44], [-1.72, 3.1, 8.46], [-3.44, 0.05, 8.33], [-1.72, 6.94, 8.42], [-3.44, 1.98, 9.46], [-1.72, 8.99, 9.51], [-1.72, 4.05, 10.71], [-3.44, 6.85, 10.79], [-1.72, 1.83, 11.79], [-3.44, 4.95, 11.82], [-1.72, 8.05, 11.82], [-3.44, 3.03, 12.82], [-1.72, 5.83, 12.92], [-1.72, 0.89, 14.11], [-3.44, 7.97, 14.21], [-1.72, 3.09, 15.16], [-3.44, 0.0, 15.22], [-1.72, 6.79, 15.27], [-3.44, 1.91, 16.23], [-1.72, 8.99, 16.32], [-1.72, 4.05, 17.51], [-3.44, 6.85, 17.61], [-1.72, 1.85, 18.57], [-3.44, 4.94, 18.62], [-1.72, 8.04, 18.67], [-3.44, 3.03, 19.63], [-1.72, 5.83, 19.73], [-1.72, 0.89, 20.92], [-3.44, 7.97, 21.01], [-1.72, 3.09, 21.97], [-3.44, 0.0, 22.03], [-1.72, 6.79, 22.08], [-3.44, 1.91, 23.04], [-1.72, 8.99, 23.13], [-1.72, 4.05, 24.32], [-3.44, 6.85, 24.42], [-1.75, 1.82, 25.5], [-3.44, 4.93, 25.39], [-1.73, 8.02, 25.39], [-3.57, 3.01, 26.48], [-1.71, 5.8, 26.57], [-1.97, 1.01, 27.75], [-3.45, 7.9, 27.82], [-1.68, 2.78, 29.08], [-3.45, 9.79, 28.88], [-2.08, 6.16, 28.78], [-3.48, 1.8, 30.04], [-1.86, 9.06, 30.16], [-8.59, 1.01, 7.41], [-10.32, 8.01, 7.44], [-8.6, 3.1, 8.46], [-10.31, 0.05, 8.33], [-8.6, 6.94, 8.42], [-10.31, 1.98, 9.46], [-8.6, 8.99, 9.51], [-8.6, 4.05, 10.71], [-0.0, 6.85, 10.79], [-8.59, 1.83, 11.79], [-10.32, 4.95, 11.82], [-8.6, 8.05, 11.82], [0.0, 3.03, 12.82], [-8.6, 5.83, 12.92], [-8.6, 0.89, 14.11], [0.0, 7.97, 14.21], [-8.6, 3.09, 15.16], [0.0, 0.0, 15.22], [-8.6, 6.79, 15.27], [0.0, 1.91, 16.23], [-8.6, 8.99, 16.32], [-8.6, 4.05, 17.51], [0.0, 6.85, 17.61], [-8.6, 1.85, 18.57], [0.0, 4.94, 18.62], [-8.6, 8.04, 18.67], [0.0, 3.03, 19.63], [-8.6, 5.83, 19.73], [-8.6, 0.89, 20.92], [0.0, 7.97, 21.01], [-8.6, 3.09, 21.97], [0.0, 0.0, 22.03], [-8.6, 6.79, 22.08], [0.0, 1.91, 23.04], [-8.6, 8.99, 23.13], [-8.6, 4.05, 24.32], [0.0, 6.85, 24.42], [-8.58, 1.81, 25.51], [-10.31, 4.88, 25.46], [-8.59, 8.01, 25.41], [-0.0, 2.93, 26.52], [-8.62, 5.82, 26.62], [-8.36, 0.98, 27.74], [-0.11, 6.89, 29.1], [-8.58, 2.79, 29.09], [-10.34, 9.51, 28.43], [-8.34, 6.38, 28.9], [-10.28, 1.51, 29.78], [-8.49, 8.73, 29.95], [-6.6, 2.81, 43.05], [-9.9, 2.81, 42.42], [-9.72, 9.32, 42.1], [-9.72, 6.19, 42.1], [-2.02, 0.29, 41.97], [-2.02, 5.33, 41.97], [-2.7, 2.81, 40.81], [-6.05, 2.81, 39.58], [-0.83, 4.38, 39.53], [-0.83, 1.24, 39.54], [-8.6, 0.31, 39.52], [-8.6, 5.31, 39.52], [-9.27, 2.81, 38.28], [-2.27, 2.81, 37.01], [-7.43, 4.44, 37.01], [-7.43, 1.18, 37.01], [-10.01, 5.28, 37.01], [-10.01, 0.34, 37.01], [-5.58, 2.79, 35.77], [-8.81, 2.83, 34.49], [-8.95, 9.36, 34.38], [-8.94, 6.19, 34.44], [-1.16, 0.37, 34.48], [-1.17, 5.26, 34.52], [-1.84, 2.83, 33.31], [-0.11, 7.85, 31.52], [-10.27, 4.33, 31.91], [-10.25, 1.35, 32.03], [-7.77, 0.21, 31.97], [-2.54, 0.41, 32.0], [-1.44, 7.75, 43.05], [-4.74, 7.75, 42.42], [-4.57, 4.38, 42.1], [-4.57, 1.25, 42.1], [-7.18, 5.23, 41.97], [-7.18, 0.39, 41.97], [-7.85, 7.75, 40.81], [-0.89, 7.75, 39.58], [-5.99, 9.32, 39.53], [-5.98, 6.18, 39.54], [-3.44, 5.26, 39.52], [-3.44, 0.36, 39.52], [-4.11, 7.75, 38.28], [-7.43, 7.75, 37.01], [-2.27, 9.38, 37.01], [-2.27, 6.12, 37.01], [-4.85, 0.34, 37.01], [-4.85, 5.28, 37.01], [-0.41, 7.77, 35.78], [-3.64, 7.73, 34.53], [-3.78, 4.38, 34.45], [-3.78, 1.18, 34.38], [-6.33, 5.28, 34.51], [-6.34, 0.33, 34.47], [-7.0, 7.72, 33.32], [-5.23, 2.69, 31.65], [-5.08, 9.23, 32.13], [-5.11, 6.17, 31.99], [-2.57, 5.24, 32.02], [-7.76, 5.31, 32.01]], "largest_force_eV_per_A": 0.031}, "notes_on_the_results": {"warnings": ["The Fermi level has reached r²SCAN's own conduction band, whose carriers hold it back, so the barriers are less sure. The edges are read just behind the relaxed atoms.", "A negative barrier's size isn't reliable, since the edges were corrected after the charge had settled, and the k-mesh misses the band's extremum. It means that there is little or no barrier, and that the other is about the gap.", "The joined cell has rearranged, moving an atom of O in Pb₃O₄ by 1.7 Å, and another search could end elsewhere."]}, "run_times": ["structure search with the learned potential PET-MAD and D3 (207 atoms): 624 s on 16 vCPUs (AMD EPYC).", "r²SCAN+rVV10 potentials and edges of a bulk crystal in our DFT code (14 atoms): 8 s on 16 vCPUs (AMD EPYC).", "HSE06 band edges of a bulk crystal in our DFT code (14 atoms): 11 s on 16 vCPUs (Intel Xeon).", "r²SCAN+rVV10 relaxation of a slab in our DFT code, 5 runs (60 to 207 atoms): 56 to 936 s each on 16 vCPUs (AMD EPYC).", "r²SCAN+rVV10 single point of a slab in our DFT code, 2 runs (207 atoms): 524 to 773 s each on 60 vCPUs (AMD EPYC, Intel Xeon).", "r²SCAN+rVV10 single point of a slab in our DFT code, 3 runs (60 to 147 atoms): 97 to 308 s each on 16 vCPUs (AMD EPYC)."]}